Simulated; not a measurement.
{"material": "Pm-3m PrMg(100) on P4₂/nmc HfO₂(001)", "family": "metals on semiconductors and insulators", "design": {"substrate": "HfO2 P4_2/nmc", "film": "PrMg", "fit": 1}, "method": "One abrupt interface between two stoichiometric slabs in vacuum, at 0 K, with the film strained to the substrate. Indices are on the axes of each space group's standard setting. Each crystal was relaxed beforehand in r²SCAN+rVV10 in VASP. The learned potential PET-MAD ranked its faces and endings, and with D3 chose the arrangement, and but for magnetic metals and some other magnets set the film's thinning and inner displacements and each slab's far face, which DFT holds as they are. r²SCAN+rVV10 in our DFT code (PAW, 480 eV, dipole correction) relaxed up to 6 Å on each side of the interface, and the same atoms of each slab alone, for up to three pairs of endings. The values are those of the pair with the highest work of separation less the cost of its two cuts, which is the potential's less what the bare slabs gain in DFT. Band edges are those of the unstrained bulk crystals in HSE06, plus any spin–orbit shift from r²SCAN in VASP, lined up by the atoms' potentials in each slab's middle, and followed to the interface along any field there.", "check_against_measurements": {"summary": "The barriers were compared with published measurements on 249 pairs, whatever face was measured and with a pair's two barriers related by its measured gap, and were 0.45 eV off for electrons and 0.53 for holes (root mean square), with the largest misses on wide gaps. Their differences between two substrates under one metal beat predicting none, though for electrons only narrowly without the gaps of over 5 eV, but those between two metals on one substrate didn't: they were 0.44 eV off against 0.38, though 70% of those measured at 0.2 eV or more had the right sign. The works were compared with those of 62 pairs, mostly from liquid drops on ceramics or glass and then raised by 28% (the median by which the solid metals' calculated surface energies exceed their liquids' measured surface tensions), and were 0.76 J/m² too high on average, most of all on nitrides, SiC and diamond, and their differences were worse than predicting none (1.04 against 0.54 J/m²). The dipole is unchecked. Where two metals' barriers were calculated to differ by 0.65 eV or more, the measured difference was typically a third of that, so a ranking of metals is the calculation's, and may not hold in real contacts. The 25 electron barriers that were calculated at 0.6 eV or less, with 1.5 eV or more for holes, were 0.5 eV too low on average. About a fifth of the library was added after this comparison: most of its magnets, ordered alloys and semimetals, every crystal of over 24 atoms, and those with Pr, Nd or a noble gas. Eleven electron barriers with those metals, seven of them Cr's, were then 0.77 eV off, or 0.43 without Cr on BN, which was 2.2 eV too low. Three more were stopped unfinished.", "properties": {"electron barrier": {"bar": "missed, with an error in a change of substrate of 0.63 eV, against a bar of 0.40 and 1.31 for predicting no change", "least_change_taken_as_resolved": "0.65 eV"}, "hole barrier": {"bar": "missed, with an error in a change of substrate of 0.80 eV, against a bar of 0.40 and 1.71 for predicting no change", "least_change_taken_as_resolved": "0.8 eV"}}, "failed": {"a barrier's change between two metals on one substrate": "an error of 0.44 eV, against a bar of 0.40 and 0.38 for predicting no change", "work of separation": "an error in a change of 1.04 J/m², against a bar of 0.45 and 0.54 for predicting no change"}}, "known_limit": "Against measurements of liquid metals on crystals with a gap, this method's works of separation did worse than predicting no change. They are those of ideal, clean faces, and can be many times the measured ones, above all on diamond, SiC and nitrides.", "warnings": ["The 4f electrons of Pr are held in the core, as for a trivalent atom, by pslibrary's PAW files with an added f projector that was set by agreement with VASP.", "Nothing tests how far the two crystals would react in time, or whether this interface could be grown. Other faces, endings or oxygen contents can give very different values."], "caution": "Some of these results are doubtful; see the notes after them.", "substrate": {"formula": "HfO2", "space_group": "P4_2/nmc", "lattice_lengths_A": [3.564, 3.564, 5.152], "face": "(001)", "cells_in_the_ending": 1, "outer_planes_before_relaxing": "O, Hf at 1.0 Å, O at 2.1 Å, O at 2.6 Å", "on_the_relaxed_bare_face": "each element's outermost atom lies at a depth of 0.0 Å for O and 0.9 Å for Hf", "hse06_gap_eV": 6.3, "r2scan_rvv10_gap_without_spin_orbit_coupling_eV": 5.16, "spin_orbit_coupling_included": true, "bare_ionisation_energy_eV": 9.07, "bare_electron_affinity_eV": 2.77}, "film": {"formula": "PrMg", "space_group": "Pm-3m", "lattice_lengths_A": [3.909, 3.909, 3.909], "face": "(100)", "cells_in_the_ending": 1, "outer_planes_before_relaxing": "Pr, Mg at 2.0 Å", "on_the_relaxed_bare_face": "each element's outermost atom lies at a depth of 0.0 Å for Pr and 1.9 Å for Mg", "note": "The lattice lengths are the unstrained crystal's, and the bare levels the strained film's.", "bare_work_function_eV": 2.59}, "fit": "4 cells of PrMg(100) on 5 of HfO₂(001), with [001] along [120], in 63.5 Å² and 129 atoms; the film is strained by +1.9% and +1.9% in the plane and −3.6% along its normal", "values": {"electron_barrier_eV": 1.31, "hole_barrier_eV": 5.0, "work_of_separation_J_per_m2": 1.56, "shortest_distance_across_A": 2.34, "interface_dipole_eV": -1.48}, "standard_errors": {}, "definitions": {"electron_barrier_eV": "The substrate's conduction edge less the Fermi level.", "hole_barrier_eV": "The Fermi level less the substrate's valence edge.", "work_of_separation_J_per_m2": "The energy to part the interface into two relaxed slabs, with the film still strained.", "shortest_distance_across_A": "The shortest distance between an atom of the substrate and one of the film.", "interface_dipole_eV": "How far joining raises the film's levels against the substrate's, from where a common vacuum level puts them."}, "search": ["the learned potential PET-MAD, with D3's dispersion, relaxed 32 placings of 2 pairs of endings, and has a work of separation of 1.66 J/m² for this one", "HfO₂ ends, before relaxing and in one cell of its face, in O, Hf at 1.0 Å, O at 2.1 Å, O at 2.6 Å", "PrMg ends, before relaxing and in one cell of its face, in Pr, Mg at 2.0 Å", "the potential has no spin, and was given La in place of Pr"], "other_endings": ["in the same DFT with PrMg ending in Mg, Pr at 2.0 Å, which ranks 0.47 J/m² behind: electron barrier 1.20 eV, hole barrier 5.11 eV, dipole −0.41 eV and work of separation 1.09 J/m², with a bare work function of 3.55 eV for PrMg and Mg–O nearest across (its joined cell's furthest atom, of Pr, moved 1.35 Å; less sure, for a rearranged joined cell and a slab that may have changed form)"], "bonding": "shortest distance across 2.34 Å (Pr–O, the film's atom first); contacts within 1.17 times their covalent radii and 0.7 Å of both atoms' shortest: Pr–O 12.6 per nm² at 2.34–2.70 Å", "structure": {"cell_A": [[3.564, 7.128, 0.0], [-7.128, 3.564, 0.0], [0.0, 0.0, 43.2]], "symbols": "O Hf O O Hf O O Hf O O Hf O O Hf O O Hf O O Hf O O Hf O O Hf O O Hf O O Hf O O Hf O O Hf O O Hf O O Hf O O Hf O O Hf O O Hf O O Hf O O Hf O O Hf O O Hf O O Hf O O Hf O O Hf O O Hf O O Hf O O Hf O O Hf O O Hf O O Hf O O Hf O O Hf O O Hf O O Hf O Mg Pr Mg Pr Mg Pr Mg Pr Mg Pr Mg Pr Mg Pr Mg Pr Mg Pr Mg Pr Mg Pr Mg Pr", "substrate_atoms": 105, "positions_from_the_learned_potential_A": [[-1.81, 3.57, 6.89], [-1.8, 5.35, 7.83], [-3.59, 5.36, 8.77], [-1.8, 3.57, 9.5], [-3.59, 3.56, 10.47], [-3.57, 5.35, 11.47], [-1.78, 3.56, 12.07], [-1.78, 5.35, 13.08], [-3.56, 5.35, 14.12], [-1.78, 3.56, 14.62], [-3.56, 3.56, 15.66], [-3.56, 5.35, 16.7], [-1.78, 3.56, 17.2], [-1.78, 5.35, 18.23], [-3.57, 5.38, 19.3], [-1.8, 3.59, 19.83], [-3.58, 3.53, 20.78], [-3.79, 5.34, 21.83], [-2.1, 3.44, 22.46], [-1.91, 5.22, 23.37], [-3.72, 5.25, 24.44], [-1.81, 7.14, 6.89], [-1.8, 8.92, 7.83], [-3.59, 8.92, 8.77], [-1.8, 7.14, 9.5], [-3.59, 7.13, 10.47], [-3.57, 8.91, 11.47], [-1.78, 7.13, 12.07], [-1.78, 8.91, 13.08], [-3.56, 8.91, 14.12], [-1.78, 7.13, 14.62], [-3.56, 7.13, 15.66], [-3.56, 8.91, 16.7], [-1.78, 7.13, 17.2], [-1.78, 8.91, 18.23], [-3.56, 8.91, 19.31], [-1.79, 7.14, 19.84], [-3.55, 7.16, 20.81], [-3.85, 8.96, 21.85], [-2.17, 7.1, 22.63], [-1.91, 8.94, 23.31], [-3.64, 9.09, 24.43], [-5.37, 3.57, 6.89], [-5.37, 5.35, 7.83], [-0.02, 1.79, 8.77], [-5.37, 3.57, 9.5], [3.54, 7.13, 10.47], [-0.0, 1.78, 11.47], [-5.34, 3.56, 12.07], [-5.35, 5.35, 13.08], [0.0, 1.78, 14.12], [-5.35, 3.56, 14.62], [0.0, 0.0, 15.66], [0.0, 1.78, 16.7], [-5.35, 3.56, 17.2], [-5.35, 5.35, 18.23], [-0.0, 1.81, 19.34], [-5.37, 3.59, 19.79], [0.01, 0.05, 20.79], [-0.17, 1.8, 21.94], [-5.6, 3.59, 22.43], [-5.39, 5.35, 23.33], [0.11, 1.59, 24.6], [1.76, 3.57, 6.89], [1.76, 5.35, 7.83], [-0.02, 5.36, 8.77], [1.76, 3.57, 9.5], [-0.02, 3.56, 10.47], [-0.0, 5.35, 11.47], [-5.34, 7.13, 12.07], [1.78, 5.35, 13.08], [-0.0, 5.35, 14.12], [1.78, 3.56, 14.62], [0.0, 3.56, 15.66], [-0.0, 5.35, 16.7], [1.78, 3.56, 17.2], [1.78, 5.35, 18.23], [0.01, 5.37, 19.31], [1.76, 3.59, 19.9], [-0.03, 3.57, 20.84], [-0.29, 5.36, 21.86], [1.47, 3.64, 22.7], [1.69, 5.51, 23.44], [-0.18, 5.49, 24.47], [1.76, 7.14, 6.89], [-1.8, 1.79, 7.83], [-0.02, 8.92, 8.77], [1.76, 7.14, 9.5], [-0.02, 7.13, 10.47], [-0.0, 8.91, 11.47], [1.78, 7.13, 12.07], [-1.78, 1.78, 13.08], [-3.56, 1.78, 14.12], [1.78, 7.13, 14.62], [0.0, 7.13, 15.66], [-3.56, 1.78, 16.7], [1.78, 7.13, 17.2], [-1.78, 1.78, 18.23], [-3.56, 1.81, 19.29], [1.78, 7.16, 19.83], [0.01, 7.13, 20.79], [-0.46, 8.88, 21.75], [1.44, 7.26, 22.52], [-1.75, 1.81, 23.65], [-3.78, 1.91, 24.46], [-5.23, 3.44, 36.31], [2.78, 6.12, 34.34], [-5.24, 3.45, 32.38], [2.79, 6.12, 30.56], [-5.22, 3.27, 28.67], [3.18, 6.77, 26.4], [-3.45, 7.01, 36.31], [1.0, 2.56, 34.34], [-3.45, 7.01, 32.38], [1.01, 2.49, 30.37], [-3.51, 7.16, 28.34], [-0.02, 3.51, 26.13], [-1.67, 1.66, 36.31], [-0.78, 7.9, 34.34], [-1.67, 1.67, 32.38], [-0.84, 7.9, 30.53], [-1.84, 1.69, 28.58], [-0.27, 7.29, 26.18], [0.11, 5.23, 36.31], [-2.56, 4.34, 34.34], [0.11, 5.23, 32.38], [-2.52, 4.42, 30.4], [0.28, 5.35, 28.74], [-3.22, 3.83, 26.28]], "relaxed_positions_A": [[-1.81, 3.57, 6.89], [-1.8, 5.35, 7.83], [-3.59, 5.36, 8.77], [-1.8, 3.57, 9.5], [-3.59, 3.56, 10.47], [-3.57, 5.35, 11.47], [-1.78, 3.56, 12.07], [-1.78, 5.35, 13.08], [-3.56, 5.35, 14.12], [-1.78, 3.56, 14.62], [-3.56, 3.56, 15.66], [-3.56, 5.35, 16.7], [-1.78, 3.56, 17.2], [-1.78, 5.35, 18.23], [-3.58, 5.33, 19.24], [-1.8, 3.56, 19.8], [-3.6, 3.49, 20.81], [-3.76, 5.31, 21.78], [-2.05, 3.38, 22.38], [-1.91, 5.12, 23.39], [-3.69, 5.24, 24.44], [-1.81, 7.14, 6.89], [-1.8, 8.92, 7.83], [-3.59, 8.92, 8.77], [-1.8, 7.14, 9.5], [-3.59, 7.13, 10.47], [-3.57, 8.91, 11.47], [-1.78, 7.13, 12.07], [-1.78, 8.91, 13.08], [-3.56, 8.91, 14.12], [-1.78, 7.13, 14.62], [-3.56, 7.13, 15.66], [-3.56, 8.91, 16.7], [-1.78, 7.13, 17.2], [-1.78, 8.91, 18.23], [-3.56, 8.81, 19.24], [-1.79, 7.07, 19.84], [-3.54, 7.15, 20.85], [-3.74, 8.97, 21.8], [-2.15, 7.05, 22.66], [-1.93, 8.91, 23.31], [-3.64, 9.04, 24.4], [-5.37, 3.57, 6.89], [-5.37, 5.35, 7.83], [-0.02, 1.79, 8.77], [-5.37, 3.57, 9.5], [3.54, 7.13, 10.47], [-0.0, 1.78, 11.47], [-5.34, 3.56, 12.07], [-5.35, 5.35, 13.08], [0.0, 1.78, 14.12], [-5.35, 3.56, 14.62], [0.0, 0.0, 15.66], [0.0, 1.78, 16.7], [-5.35, 3.56, 17.2], [-5.35, 5.35, 18.23], [-0.01, 1.79, 19.27], [-5.4, 3.54, 19.77], [-0.0, 0.08, 20.83], [0.02, 1.84, 21.88], [-5.52, 3.58, 22.42], [-5.35, 5.37, 23.31], [0.16, 1.62, 24.59], [1.76, 3.57, 6.89], [1.76, 5.35, 7.83], [-0.02, 5.36, 8.77], [1.76, 3.57, 9.5], [-0.02, 3.56, 10.47], [-0.0, 5.35, 11.47], [-5.34, 7.13, 12.07], [1.78, 5.35, 13.08], [0.0, 5.35, 14.12], [1.78, 3.56, 14.62], [0.0, 3.56, 15.66], [0.0, 5.35, 16.7], [1.78, 3.56, 17.2], [1.78, 5.35, 18.23], [0.01, 5.33, 19.27], [1.76, 3.54, 19.91], [-0.04, 3.58, 20.85], [-0.21, 5.37, 21.86], [1.61, 3.68, 22.72], [1.68, 5.63, 23.44], [-0.15, 5.46, 24.46], [1.76, 7.14, 6.89], [-1.8, 1.79, 7.83], [-0.02, 8.92, 8.77], [1.76, 7.14, 9.5], [-0.02, 7.13, 10.47], [-0.0, 8.91, 11.47], [1.78, 7.13, 12.07], [-1.78, 1.78, 13.08], [-3.56, 1.78, 14.12], [1.78, 7.13, 14.62], [0.0, 7.13, 15.66], [-3.56, 1.78, 16.7], [1.78, 7.13, 17.2], [-1.78, 1.78, 18.23], [-3.55, 1.76, 19.25], [1.8, 7.11, 19.77], [0.04, 7.12, 20.79], [-0.49, 8.83, 21.7], [1.6, 7.32, 22.36], [-1.76, 1.79, 23.82], [-3.77, 1.9, 24.43], [-5.27, 3.55, 36.2], [2.75, 6.23, 34.23], [-5.27, 3.56, 32.27], [2.74, 6.22, 30.46], [-5.33, 3.51, 28.66], [3.19, 6.8, 26.31], [-3.48, 7.12, 36.2], [0.97, 2.67, 34.23], [-3.49, 7.12, 32.27], [0.99, 2.6, 30.35], [-3.53, 7.15, 28.31], [0.14, 3.52, 26.07], [-1.7, 1.77, 36.2], [-0.81, 8.01, 34.23], [-1.71, 1.78, 32.27], [-0.85, 8.07, 30.37], [-1.74, 1.78, 28.55], [-0.27, 7.29, 26.12], [0.08, 5.34, 36.2], [-2.6, 4.45, 34.23], [0.08, 5.34, 32.27], [-2.57, 4.48, 30.35], [0.18, 5.37, 28.75], [-3.31, 3.82, 26.27]], "largest_force_eV_per_A": 0.079}, "notes_on_the_results": {"warnings": ["The joined cell has rearranged, moving an atom of Pr in PrMg by 1.3 Å, and another search could end elsewhere."]}, "run_times": ["structure search with the learned potential PET-MAD and D3 (129 atoms): 269 s on 16 vCPUs (Intel Xeon).", "r²SCAN+rVV10 potentials and edges of a bulk crystal in our DFT code (6 atoms): 4 s on 16 vCPUs (AMD EPYC).", "HSE06 band edges of a bulk crystal in our DFT code (6 atoms): 7 s on 16 vCPUs (AMD EPYC).", "r²SCAN+rVV10 relaxation of a slab in our DFT code, 3 runs (105 to 129 atoms): 78 to 822 s each on 16 vCPUs (AMD EPYC).", "r²SCAN+rVV10 single point of a slab in our DFT code, 3 runs (105 to 129 atoms): 137 to 258 s each on 16 vCPUs (AMD EPYC, Intel Xeon).", "r²SCAN+rVV10 relaxation of a slab in our DFT code, 2 runs (24 atoms): 40 to 53 s each on 16 vCPUs (AMD EPYC).", "r²SCAN+rVV10 single point of a slab in our DFT code, 2 runs (24 atoms): 32 to 78 s each on 16 vCPUs (AMD EPYC, Intel Xeon)."]}